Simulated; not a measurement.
{"material": "amorphous Al₆₅Si₃₅ oxynitride with 24% N", "family": "silicate, aluminate and oxynitride glasses", "design": {"Al": 65, "Mg": 0, "Sr": 0, "La": 0, "Y": 0, "Sc": 0, "Ta": 0, "Ti": 0, "nitrogen": 24}, "nominal_atomic_percent": {"Al": 26.05, "Si": 14.03, "O": 45.55, "N": 14.38}, "method": "One small cell of this glass, which a learned potential quenched from the melt. r²SCAN in the DFT code relaxed the atoms without spin, in a cell whose volume the potential had set, and HSE06 was run on the result. A gap lies between a cell's highest filled and lowest empty levels at Γ, so tail and defect states count. The formation energy is from the elements' crystals and O₂ and N₂ molecules, with no correction. The quench is many orders of magnitude faster than any real melt's, and the glass has no hydrogen or pores, so a deposited film may be denser or lighter. This composition may crystallise, unmix or lose nitrogen when it is really melted.", "check_against_measurements": "None of these values has been checked against measurements.", "atoms_in_the_cell": {"Al": 20, "N": 12, "O": 36, "Si": 12}, "shows_crystalline_order": false, "formation_energy_ev_per_atom": -2.513, "r2scan_gap_ev": 3.796, "hse06_gap_ev": 4.723, "relaxation": {"converged": true, "steps": 7, "energy_change_ev": -0.063, "largest_force_left_ev_per_angstrom": 0.032}, "structure_from_the_learned_potential": {"cubic_cell_side_angstrom": 9.855, "positions_angstrom": {"Al": [[6.573, 9.838, 1.55], [3.666, 0.786, 3.467], [7.693, 6.922, 1.611], [6.233, 1.728, 8.98], [6.38, 8.698, 6.372], [9.316, 4.498, 2.473], [1.963, 2.677, 1.681], [3.231, 7.389, 1.154], [1.593, 0.09, 0.939], [2.855, 4.723, 9.456], [0.563, 9.569, 4.923], [5.112, 8.367, 3.515], [7.944, 8.929, 4.147], [1.831, 4.635, 4.714], [7.223, 5.988, 7.022], [9.774, 4.39, 6.614], [3.403, 8.697, 6.086], [0.221, 4.207, 9.654], [4.763, 9.292, 8.858], [1.895, 6.459, 7.609]], "N": [[8.722, 7.498, 0.165], [1.5, 8.099, 1.168], [0.137, 0.979, 6.433], [1.245, 5.76, 9.289], [3.595, 4.646, 5.164], [2.521, 2.997, 9.727], [9.42, 7.979, 4.72], [1.847, 0.428, 8.952], [6.507, 9.576, 9.532], [4.403, 7.093, 2.561], [6.361, 5.841, 0.961], [8.965, 9.659, 8.268]], "O": [[0.443, 1.385, 1.582], [8.495, 5.506, 5.79], [7.387, 5.015, 8.374], [3.477, 5.135, 7.878], [3.866, 8.041, 9.529], [6.197, 3.203, 0.001], [2.553, 3.545, 3.211], [2.789, 1.021, 1.932], [6.379, 8.114, 4.735], [0.947, 7.898, 8.258], [9.729, 3.57, 8.091], [4.497, 2.132, 4.206], [3.628, 5.544, 0.889], [8.518, 4.449, 0.744], [7.549, 0.06, 5.879], [7.652, 1.292, 1.714], [0.833, 3.328, 5.463], [9.111, 0.413, 3.727], [8.307, 6.0, 3.044], [7.33, 8.472, 2.439], [2.656, 2.068, 7.0], [1.159, 5.591, 6.297], [0.838, 4.035, 1.475], [1.882, 1.029, 4.54], [5.105, 4.359, 2.849], [5.173, 0.037, 2.579], [4.834, 9.114, 7.061], [4.461, 1.238, 8.796], [7.297, 1.892, 7.616], [3.802, 9.127, 4.475], [0.537, 5.403, 3.814], [5.665, 5.938, 6.358], [3.26, 7.016, 6.472], [7.241, 7.719, 7.61], [1.738, 9.099, 6.377], [8.902, 3.013, 3.253]], "Si": [[1.475, 1.898, 5.888], [2.838, 1.77, 8.633], [7.893, 8.577, 8.972], [4.124, 5.581, 6.427], [4.97, 5.669, 1.89], [8.971, 1.578, 2.56], [0.811, 9.564, 7.8], [8.402, 0.88, 7.058], [0.586, 7.294, 9.831], [4.088, 3.641, 3.891], [7.019, 4.585, 0.022], [9.207, 6.373, 4.45]]}}, "structure_relaxed_by_dft": {"cubic_cell_side_angstrom": 9.855, "positions_angstrom": {"Al": [[6.581, 9.835, 1.547], [3.689, 0.799, 3.461], [7.693, 6.924, 1.614], [6.229, 1.742, 8.983], [6.366, 8.715, 6.362], [9.315, 4.49, 2.465], [1.967, 2.684, 1.683], [3.219, 7.372, 1.168], [1.59, 0.079, 0.949], [2.864, 4.727, 9.454], [0.54, 9.581, 4.935], [5.101, 8.366, 3.504], [7.943, 8.924, 4.146], [1.85, 4.625, 4.707], [7.214, 5.987, 7.025], [9.781, 4.389, 6.628], [3.391, 8.707, 6.077], [0.247, 4.185, 9.649], [4.761, 9.284, 8.867], [1.898, 6.447, 7.61]], "N": [[8.72, 7.502, 0.16], [1.491, 8.093, 1.178], [0.139, 0.981, 6.445], [1.246, 5.752, 9.288], [3.61, 4.63, 5.168], [2.503, 3.005, 9.725], [9.415, 7.977, 4.736], [1.819, 0.439, 8.959], [6.507, 9.576, 9.53], [4.38, 7.077, 2.584], [6.362, 5.845, 0.97], [8.96, 9.64, 8.25]], "O": [[0.45, 1.398, 1.59], [8.5, 5.503, 5.794], [7.401, 5.023, 8.375], [3.47, 5.158, 7.871], [3.88, 8.061, 9.578], [6.175, 3.224, 9.851], [2.567, 3.533, 3.22], [2.806, 1.016, 1.926], [6.37, 8.133, 4.726], [0.958, 7.894, 8.261], [9.741, 3.544, 8.087], [4.525, 2.132, 4.201], [3.633, 5.542, 0.888], [8.528, 4.435, 0.73], [7.545, 0.07, 5.87], [7.664, 1.284, 1.694], [0.836, 3.329, 5.462], [9.102, 0.412, 3.724], [8.328, 6.003, 3.04], [7.33, 8.47, 2.44], [2.647, 2.076, 7.005], [1.154, 5.596, 6.289], [0.848, 4.05, 1.483], [1.871, 1.032, 4.549], [5.102, 4.346, 2.836], [5.172, 0.03, 2.564], [4.819, 9.113, 7.063], [4.45, 1.235, 8.814], [7.299, 1.899, 7.629], [3.792, 9.136, 4.464], [0.557, 5.404, 3.811], [5.662, 5.944, 6.343], [3.256, 7.021, 6.451], [7.221, 7.724, 7.596], [1.728, 9.093, 6.376], [8.904, 3.012, 3.252]], "Si": [[1.469, 1.901, 5.896], [2.818, 1.768, 8.639], [7.885, 8.57, 8.966], [4.124, 5.585, 6.421], [4.963, 5.668, 1.896], [8.975, 1.579, 2.555], [0.804, 9.557, 7.792], [8.395, 0.88, 7.059], [0.593, 7.29, 9.832], [4.1, 3.634, 3.888], [7.029, 4.593, 0.027], [9.231, 6.367, 4.451]]}}, "run_times": ["a learned potential's quench at 7 K/ps in LAMMPS, 4 melts to a run, 4 runs (397 to 402 atoms): 3,487 to 3,598 s each on 4 vCPUs (Intel Xeon).", "a learned potential's quench of 6 small cells in LAMMPS (80 atoms): 215 s on 4 vCPUs (Intel Xeon).", "r²SCAN relaxation, 6 runs (80 to 82 atoms): 14 to 63 s each on 16 vCPUs (AMD EPYC, Intel Xeon).", "r²SCAN single point, 6 runs (80 to 82 atoms): 5 to 13 s each on 16 vCPUs (AMD EPYC).", "HSE06 single point, 6 runs (80 to 82 atoms): 12 to 33 s each on 16 vCPUs (AMD EPYC)."]}